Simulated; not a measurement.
{"material": "I-42d CuAlTe₂(110) on Fd-3m Mg₂GeO₄(110)", "family": "junctions of semiconductors and insulators", "design": {"substrate": "Mg2GeO4", "film": "CuAlTe2", "fit": 1}, "method": "One abrupt interface between two stoichiometric slabs in vacuum, at 0 K, with the film strained to the substrate. Indices are on the axes of each space group's standard setting. Each crystal was relaxed beforehand in r²SCAN+rVV10 in VASP. The learned potential PET-MAD ranked its faces and endings, and with D3 chose the arrangement, and but for magnetic metals and some other magnets set the film's thinning and inner displacements and each slab's far face, which DFT holds as they are. r²SCAN+rVV10 in our DFT code (PAW, 480 eV, dipole correction) relaxed up to 6 Å on each side of the interface, and the same atoms of each slab alone, for up to three pairs of endings. The values are those of the pair with the highest work of separation less the cost of its two cuts, which is the potential's less what the bare slabs gain in DFT. Band edges are those of the unstrained bulk crystals in HSE06, plus any spin–orbit shift from r²SCAN in VASP, lined up by the atoms' potentials in each slab's middle, and followed to the interface along any field there.", "check_against_measurements": {"summary": "The valence offsets were compared with published measurements on 103 pairs, whatever face was measured, and the conduction offsets on 40, many of them derived from measured gaps. They were 0.91 and 0.93 eV off (root mean square). Half of the valence offsets were within 0.38 eV, but 19 missed by over 1 eV, and the worst by 3.9 eV. Sorted afterwards, those with a face that is said to be made neutral by a partly filled plane, or with a warning of a field, did no better than predicting no change, and those with a gap of over 6 eV were about 1.2 eV off. The work and the dipole are unchecked. About a fifth of the library was added after this comparison: most of its magnets, ordered alloys and semimetals, every crystal of over 24 atoms, and those with Pr, Nd or a noble gas.", "properties": {"valence offset": {"bar": "missed, with a mean error in a change of 0.92 eV, against a bar of 0.35 and 1.76 for predicting no change", "least_change_taken_as_resolved": "0.95 eV"}, "conduction offset": {"bar": "missed, with a mean error in a change of 0.70 eV, against a bar of 0.35 and 1.42 for predicting no change", "least_change_taken_as_resolved": "0.95 eV"}}}, "known_limit": "Our DFT code often warns that a k-mesh, which is shifted off Γ, lacks the crystal's symmetry. For 107 bulk crystals with that warning, the HSE06 gaps were within 0.1 eV of VASP's. Its effect on the slabs is untested.", "warnings": ["Nothing tests how far the two crystals would react in time, or whether this interface could be grown. Other faces, endings or oxygen contents can give very different values."], "caution": "Some of these results are doubtful; see the notes after them.", "substrate": {"formula": "Mg2GeO4", "space_group": "Fd-3m", "lattice_lengths_A": [8.221, 8.221, 8.221], "face": "(110)", "cells_in_the_ending": 1, "outer_planes_before_relaxing": "MgO₂, Mg₂Ge₂O₄ at 1.5 Å, Mg₂O₄ at 2.9 Å (the cut goes through a plane of Mg₂O₄, and leaves it partly filled, with MgO₂)", "on_the_relaxed_bare_face": "each element's outermost atom lies at a depth of 0.0 Å for Mg, 0.1 Å for O and 1.2 Å for Ge", "hse06_gap_eV": 5.25, "r2scan_rvv10_gap_without_spin_orbit_coupling_eV": 4.12, "spin_orbit_coupling_included": true, "bare_ionisation_energy_eV": 8.12, "bare_electron_affinity_eV": 2.87}, "film": {"formula": "CuAlTe2", "space_group": "I-42d", "lattice_lengths_A": [6.017, 6.017, 11.96], "face": "(110)", "cells_in_the_ending": 1, "outer_planes_before_relaxing": "CuAlTe₂, CuAlTe₂ at 2.2 Å", "on_the_relaxed_bare_face": "each element's outermost atom lies at a depth of 0.0 Å for Te, 1.1 Å for Cu and 1.2 Å for Al", "note": "The lattice lengths are the unstrained crystal's, and the bare levels the strained film's.", "hse06_gap_eV": 2.11, "r2scan_rvv10_gap_without_spin_orbit_coupling_eV": 1.69, "spin_orbit_coupling_included": true, "bare_ionisation_energy_eV": 5.25, "bare_electron_affinity_eV": 3.13}, "fit": "2 cells of CuAlTe₂(110) on 2 of Mg₂GeO₄(110), with [1-10] along [001], in 95.6 Å² and 268 atoms; the film is strained by −2.8% and −3.4% in the plane and +2.6% along its normal", "values": {"valence_offset_eV": 2.8, "conduction_offset_eV": -0.34, "work_of_separation_J_per_m2": 1.37, "shortest_distance_across_A": 1.73, "interface_dipole_eV": -0.07, "alignment": "straddling (type I), with the lower conduction edge in CuAlTe₂ and the higher valence edge in CuAlTe₂"}, "standard_errors": {}, "definitions": {"valence_offset_eV": "The film's valence edge less the substrate's.", "conduction_offset_eV": "The film's conduction edge less the substrate's.", "work_of_separation_J_per_m2": "The energy to part the interface into two relaxed slabs, with the film still strained.", "shortest_distance_across_A": "The shortest distance between an atom of the substrate and one of the film.", "interface_dipole_eV": "How far joining raises the film's levels against the substrate's, from where a common vacuum level puts them."}, "search": ["the learned potential PET-MAD, with D3's dispersion, relaxed 32 placings of 2 pairs of endings, and has a work of separation of 1.40 J/m² for this one", "Mg₂GeO₄ ends, before relaxing and in one cell of its face, in MgO₂, Mg₂Ge₂O₄ at 1.5 Å, Mg₂O₄ at 2.9 Å (the cut goes through a plane of Mg₂O₄, and leaves it partly filled, with MgO₂)", "CuAlTe₂ ends, before relaxing and in one cell of its face, in CuAlTe₂, CuAlTe₂ at 2.2 Å"], "other_endings": ["in the same DFT with Mg₂GeO₄ ending in another arrangement of the same planes, which ranks 0.40 J/m² behind: valence offset +4.55 eV, conduction offset +1.41 eV, dipole +1.89 eV and work of separation 0.95 J/m², with a bare ionisation energy of 7.90 eV for Mg₂GeO₄ and Al–O nearest across (its joined cell's furthest atom, of Al, moved 1.89 Å; less sure, for a rearranged joined cell and a rearranged bare slab)"], "bonding": "shortest distance across 1.73 Å (Al–O, the film's atom first); contacts within 1.17 times their covalent radii and 0.7 Å of both atoms' shortest: Al–O 3.1 per nm² at 1.73–1.91 Å, Cu–O 2.1 per nm² at 1.94–2.00 Å, Al–Ge 1.0 per nm² at 2.49 Å, Te–Ge 1.0 per nm² at 2.82 Å, Te–Mg 2.1 per nm² at 3.25–3.26 Å", "structure": {"cell_A": [[0.0, 8.221, 0.0], [-11.626, 0.0, 0.0], [0.0, 0.0, 53.76]], "symbols": "O Mg O Mg Mg Ge Ge O O O O O O Mg Mg O O Mg Mg Ge Ge O O O O O O Mg Mg O O Mg Mg Ge Ge O O O O O O Mg Mg O O Mg Mg Ge Ge O O O O O O Mg Mg O O Mg Mg Ge Ge O O O O O O Mg Mg O O Mg Mg Ge Ge O O O O O O Mg Mg O O Mg Mg Ge Ge O O O O O Mg O O Mg O Mg Mg Ge Ge O O O O O O Mg Mg O O Mg Mg Ge Ge O O O O O O Mg Mg O O Mg Mg Ge Ge O O O O O O Mg Mg O O Mg Mg Ge Ge O O O O O O Mg Mg O O Mg Mg Ge Ge O O O O O O Mg Mg O O Mg Mg Ge Ge O O O O O O Mg Mg O O Mg Mg Ge Ge O O O O O Mg O Te Cu Al Te Te Cu Al Te Te Cu Al Te Te Cu Al Te Te Cu Al Te Te Cu Al Te Te Cu Al Te Te Cu Al Te Te Cu Al Te Te Cu Al Te Te Cu Al Te Te Cu Al Te Te Cu Al Te Te Cu Al Te Te Cu Al Te Te Cu Al Te Te Cu Al Te Te Cu Al Te", "substrate_atoms": 196, "positions_from_the_learned_potential_A": [[-2.91, 1.04, 7.01], [-2.91, 7.4, 7.04], [-2.91, 5.51, 7.1], [-4.22, 5.01, 8.41], [-1.59, 5.01, 8.41], [-11.63, 8.01, 8.88], [-2.91, 2.06, 8.39], [-1.48, 3.07, 8.5], [-1.41, 7.19, 8.41], [-4.34, 3.07, 8.49], [-4.4, 7.19, 8.41], [-2.91, 5.16, 9.97], [-5.81, 5.19, 9.82], [-5.81, 3.1, 9.79], [-2.91, 7.17, 9.92], [-2.91, 0.98, 9.92], [-5.81, 1.07, 10.0], [-1.49, 1.07, 11.39], [-4.32, 1.07, 11.39], [-2.91, 4.1, 11.38], [-0.0, 6.11, 11.36], [-4.39, 7.19, 11.33], [-4.38, 3.1, 11.38], [-1.42, 7.2, 11.33], [-1.44, 3.1, 11.38], [-5.81, 1.03, 12.83], [-2.91, 1.03, 12.83], [-2.91, 7.19, 12.83], [-0.0, 3.08, 12.83], [-0.0, 5.14, 12.83], [-2.91, 5.14, 12.83], [-4.36, 5.14, 14.28], [-1.45, 5.14, 14.28], [-5.81, 0.0, 14.28], [-2.91, 2.06, 14.28], [-1.45, 3.08, 14.28], [-1.46, 7.19, 14.28], [-4.36, 3.08, 14.28], [-4.36, 7.19, 14.28], [-2.91, 5.14, 15.73], [-0.0, 5.14, 15.73], [-0.0, 3.08, 15.74], [-2.91, 7.19, 15.74], [-2.91, 1.03, 15.74], [-0.0, 1.03, 15.74], [-1.45, 1.03, 17.19], [-4.36, 1.03, 17.19], [-2.91, 4.11, 17.19], [-5.81, 6.17, 17.19], [-4.36, 7.2, 17.19], [-4.36, 3.08, 17.19], [-1.46, 7.2, 17.19], [-1.45, 3.08, 17.19], [-0.0, 1.03, 18.64], [-2.91, 1.03, 18.64], [-2.91, 7.19, 18.64], [-5.81, 3.08, 18.64], [-5.81, 5.14, 18.65], [-2.91, 5.14, 18.65], [-4.36, 5.14, 20.1], [-1.45, 5.14, 20.1], [-5.81, 0.0, 20.1], [-2.91, 2.06, 20.1], [-1.45, 3.08, 20.1], [-1.46, 7.19, 20.1], [-4.36, 3.08, 20.1], [-4.36, 7.19, 20.1], [-2.91, 5.14, 21.55], [-5.81, 5.14, 21.55], [-5.81, 3.08, 21.55], [-2.91, 7.19, 21.55], [-2.91, 1.03, 21.55], [-5.81, 1.03, 21.55], [-1.44, 1.02, 22.97], [-4.37, 1.02, 23.0], [-2.92, 4.1, 22.99], [-5.81, 6.15, 23.02], [-4.36, 7.19, 23.01], [-4.38, 3.08, 23.02], [-1.45, 7.17, 22.98], [-1.46, 3.09, 23.02], [-5.81, 1.02, 24.58], [-2.91, 1.0, 24.41], [-2.87, 7.15, 24.44], [-5.81, 3.09, 24.58], [-5.77, 5.18, 24.54], [-2.89, 5.1, 24.44], [-4.21, 5.08, 26.01], [-1.48, 5.14, 25.91], [-5.83, 8.13, 25.97], [-2.95, 2.09, 25.79], [-1.4, 3.02, 26.0], [-1.41, 7.18, 25.84], [-4.32, 3.1, 25.9], [-4.33, 7.2, 25.93], [-2.82, 5.47, 27.35], [-2.81, 7.43, 27.28], [-2.58, 1.2, 27.3], [-8.72, 1.04, 7.01], [-8.72, 7.4, 7.04], [-8.72, 5.51, 7.1], [-10.04, 5.01, 8.41], [-7.41, 5.01, 8.41], [-5.81, 8.01, 8.88], [-8.72, 2.06, 8.39], [-7.29, 3.07, 8.5], [-7.22, 7.19, 8.41], [-10.15, 3.07, 8.49], [-10.21, 7.19, 8.41], [-8.72, 5.16, 9.97], [-0.0, 5.19, 9.82], [-0.0, 3.1, 9.79], [-8.72, 7.17, 9.92], [-8.72, 0.98, 9.92], [-0.0, 1.07, 10.0], [-7.3, 1.07, 11.39], [-10.14, 1.07, 11.39], [-8.72, 4.1, 11.38], [-5.81, 6.11, 11.36], [-10.21, 7.19, 11.33], [-10.19, 3.1, 11.38], [-7.23, 7.2, 11.33], [-7.25, 3.1, 11.38], [0.0, 1.03, 12.83], [-8.72, 1.03, 12.83], [-8.72, 7.19, 12.83], [-5.81, 3.08, 12.83], [-5.81, 5.14, 12.83], [-8.72, 5.14, 12.83], [-10.17, 5.14, 14.28], [-7.27, 5.14, 14.28], [0.0, 0.0, 14.28], [-8.72, 2.06, 14.28], [-7.26, 3.08, 14.28], [-7.27, 7.19, 14.28], [-10.18, 3.08, 14.28], [-10.17, 7.19, 14.28], [-8.72, 5.14, 15.73], [-5.81, 5.14, 15.73], [-5.81, 3.08, 15.74], [-8.72, 7.19, 15.74], [-8.72, 1.03, 15.74], [-5.81, 1.03, 15.74], [-7.27, 1.03, 17.19], [-10.17, 1.03, 17.19], [-8.72, 4.11, 17.19], [0.0, 6.17, 17.19], [-10.17, 7.2, 17.19], [-10.18, 3.08, 17.19], [-7.27, 7.2, 17.19], [-7.26, 3.08, 17.19], [-5.81, 1.03, 18.64], [-8.72, 1.03, 18.64], [-8.72, 7.19, 18.64], [0.0, 3.08, 18.64], [0.0, 5.14, 18.65], [-8.72, 5.14, 18.65], [-10.17, 5.14, 20.1], [-7.27, 5.14, 20.1], [0.0, 0.0, 20.1], [-8.72, 2.06, 20.1], [-7.26, 3.08, 20.1], [-7.27, 7.19, 20.1], [-10.18, 3.08, 20.1], [-10.17, 7.19, 20.1], [-8.72, 5.14, 21.55], [0.0, 5.14, 21.55], [0.0, 3.08, 21.55], [-8.72, 7.19, 21.55], [-8.72, 1.03, 21.55], [0.0, 1.03, 21.55], [-7.27, 1.04, 23.03], [-10.17, 1.04, 22.98], [-8.72, 4.11, 22.99], [-11.63, 6.15, 23.03], [-10.18, 7.18, 22.97], [-10.16, 3.1, 22.97], [-7.25, 7.19, 23.0], [-7.25, 3.1, 23.02], [-11.62, 1.06, 24.3], [-8.72, 1.04, 24.45], [-8.77, 7.21, 24.42], [-11.58, 3.07, 24.49], [-11.62, 5.13, 24.51], [-8.75, 5.17, 24.41], [-10.1, 5.12, 25.98], [-7.34, 5.15, 25.81], [-0.0, 0.14, 25.87], [-8.71, 2.16, 25.86], [-7.3, 3.19, 25.89], [-7.31, 7.18, 25.86], [-10.14, 3.16, 25.84], [-10.22, 7.17, 25.87], [-8.57, 5.56, 27.45], [-8.91, 7.55, 27.27], [-8.7, 1.23, 27.33], [-11.58, 3.68, 46.36], [-6.92, 1.7, 45.58], [-0.99, 1.46, 45.54], [-0.02, 7.72, 46.75], [-8.9, 1.61, 44.07], [-10.72, 7.96, 44.38], [-10.3, 3.8, 44.11], [-3.08, 1.86, 44.05], [-0.15, 7.87, 41.98], [-1.67, 1.69, 41.92], [-7.47, 1.65, 41.9], [-0.1, 3.69, 41.89], [-3.05, 1.63, 39.77], [-10.39, 3.73, 39.74], [-10.37, 7.85, 39.74], [-8.85, 1.72, 39.71], [-0.13, 3.77, 37.59], [-7.48, 1.67, 37.55], [-1.65, 1.68, 37.56], [-0.14, 7.8, 37.52], [-8.86, 1.63, 35.41], [-10.39, 7.84, 35.38], [-10.37, 3.74, 35.37], [-3.04, 1.72, 35.34], [-0.22, 7.92, 33.33], [-1.81, 1.69, 33.08], [-7.46, 1.68, 33.19], [-0.17, 3.68, 33.18], [-2.84, 1.71, 30.79], [-10.44, 3.75, 31.01], [-10.4, 7.81, 31.16], [-8.9, 1.71, 31.05], [-11.45, 3.87, 28.72], [-1.67, 5.54, 28.94], [-0.86, 1.88, 27.47], [-0.07, 7.69, 29.0], [-5.77, 7.79, 46.36], [-1.11, 5.81, 45.58], [-6.8, 5.57, 45.54], [-5.84, 3.61, 46.75], [-3.09, 5.72, 44.07], [-4.9, 3.85, 44.38], [-4.49, 7.91, 44.11], [-8.9, 5.97, 44.05], [-5.96, 3.76, 41.98], [-7.49, 5.8, 41.92], [-1.65, 5.76, 41.9], [-5.92, 7.8, 41.89], [-8.86, 5.74, 39.77], [-4.57, 7.84, 39.74], [-4.56, 3.74, 39.74], [-3.04, 5.83, 39.71], [-5.94, 7.88, 37.59], [-1.67, 5.78, 37.55], [-7.46, 5.79, 37.56], [-5.95, 3.69, 37.52], [-3.05, 5.74, 35.41], [-4.57, 3.73, 35.38], [-4.56, 7.85, 35.37], [-8.85, 5.83, 35.34], [-5.92, 3.74, 33.24], [-7.38, 5.8, 33.25], [-1.68, 5.8, 33.17], [-5.88, 7.83, 33.1], [-8.83, 5.72, 31.19], [-4.48, 8.03, 30.89], [-4.49, 3.63, 31.01], [-3.12, 5.86, 31.01], [-6.02, 7.88, 28.75], [-7.54, 1.74, 28.87], [-7.59, 5.52, 28.89], [-5.86, 3.65, 28.79]], "relaxed_positions_A": [[-2.91, 1.04, 7.01], [-2.91, 7.4, 7.04], [-2.91, 5.51, 7.1], [-4.22, 5.01, 8.41], [-1.59, 5.01, 8.41], [-11.63, 8.01, 8.88], [-2.91, 2.06, 8.39], [-1.48, 3.07, 8.5], [-1.41, 7.19, 8.41], [-4.34, 3.07, 8.49], [-4.4, 7.19, 8.41], [-2.91, 5.16, 9.97], [-5.81, 5.19, 9.82], [-5.81, 3.1, 9.79], [-2.91, 7.17, 9.92], [-2.91, 0.98, 9.92], [-5.81, 1.07, 10.0], [-1.49, 1.07, 11.39], [-4.32, 1.07, 11.39], [-2.91, 4.1, 11.38], [-0.0, 6.11, 11.36], [-4.39, 7.19, 11.33], [-4.38, 3.1, 11.38], [-1.42, 7.2, 11.33], [-1.44, 3.1, 11.38], [-5.81, 1.03, 12.83], [-2.91, 1.03, 12.83], [-2.91, 7.19, 12.83], [0.0, 3.08, 12.83], [0.0, 5.14, 12.83], [-2.91, 5.14, 12.83], [-4.36, 5.14, 14.28], [-1.45, 5.14, 14.28], [-5.81, 0.0, 14.28], [-2.91, 2.06, 14.28], [-1.45, 3.08, 14.28], [-1.46, 7.19, 14.28], [-4.36, 3.08, 14.28], [-4.36, 7.19, 14.28], [-2.91, 5.14, 15.73], [0.0, 5.14, 15.73], [0.0, 3.08, 15.74], [-2.91, 7.19, 15.74], [-2.91, 1.03, 15.74], [0.0, 1.03, 15.74], [-1.45, 1.03, 17.19], [-4.36, 1.03, 17.19], [-2.91, 4.11, 17.19], [-5.81, 6.17, 17.19], [-4.36, 7.2, 17.19], [-4.36, 3.08, 17.19], [-1.46, 7.2, 17.19], [-1.45, 3.08, 17.19], [0.0, 1.03, 18.64], [-2.91, 1.03, 18.64], [-2.91, 7.19, 18.64], [-5.81, 3.08, 18.64], [-5.81, 5.14, 18.65], [-2.91, 5.14, 18.65], [-4.36, 5.14, 20.1], [-1.45, 5.14, 20.1], [-5.81, 0.0, 20.1], [-2.91, 2.06, 20.1], [-1.45, 3.08, 20.1], [-1.46, 7.19, 20.1], [-4.36, 3.08, 20.1], [-4.36, 7.19, 20.1], [-2.91, 5.14, 21.55], [-5.81, 5.14, 21.55], [-5.81, 3.08, 21.55], [-2.91, 7.19, 21.55], [-2.91, 1.03, 21.55], [-5.81, 1.03, 21.55], [-1.44, 1.02, 22.98], [-4.37, 1.02, 23.0], [-2.92, 4.1, 22.98], [-5.81, 6.15, 23.02], [-4.36, 7.18, 23.01], [-4.38, 3.08, 23.02], [-1.45, 7.17, 22.99], [-1.46, 3.09, 23.02], [-5.8, 1.01, 24.57], [-2.91, 1.0, 24.42], [-2.88, 7.15, 24.44], [-5.82, 3.08, 24.58], [-5.78, 5.17, 24.53], [-2.89, 5.1, 24.45], [-4.22, 5.08, 26.0], [-1.48, 5.13, 25.9], [-5.83, 8.12, 25.97], [-2.96, 2.1, 25.79], [-1.41, 3.02, 26.0], [-1.41, 7.18, 25.85], [-4.33, 3.1, 25.91], [-4.33, 7.18, 25.94], [-2.81, 5.45, 27.34], [-2.82, 7.43, 27.29], [-2.57, 1.19, 27.3], [-8.72, 1.04, 7.01], [-8.72, 7.4, 7.04], [-8.72, 5.51, 7.1], [-10.04, 5.01, 8.41], [-7.41, 5.01, 8.41], [-5.81, 8.01, 8.88], [-8.72, 2.06, 8.39], [-7.29, 3.07, 8.5], [-7.22, 7.19, 8.41], [-10.15, 3.07, 8.49], [-10.21, 7.19, 8.41], [-8.72, 5.16, 9.97], [-0.0, 5.19, 9.82], [-0.0, 3.1, 9.79], [-8.72, 7.17, 9.92], [-8.72, 0.98, 9.92], [-0.0, 1.07, 10.0], [-7.3, 1.07, 11.39], [-10.14, 1.07, 11.39], [-8.72, 4.1, 11.38], [-5.81, 6.11, 11.36], [-10.21, 7.19, 11.33], [-10.19, 3.1, 11.38], [-7.23, 7.2, 11.33], [-7.25, 3.1, 11.38], [0.0, 1.03, 12.83], [-8.72, 1.03, 12.83], [-8.72, 7.19, 12.83], [-5.81, 3.08, 12.83], [-5.81, 5.14, 12.83], [-8.72, 5.14, 12.83], [-10.17, 5.14, 14.28], [-7.27, 5.14, 14.28], [0.0, 0.0, 14.28], [-8.72, 2.06, 14.28], [-7.26, 3.08, 14.28], [-7.27, 7.19, 14.28], [-10.18, 3.08, 14.28], [-10.17, 7.19, 14.28], [-8.72, 5.14, 15.73], [-5.81, 5.14, 15.73], [-5.81, 3.08, 15.74], [-8.72, 7.19, 15.74], [-8.72, 1.03, 15.74], [-5.81, 1.03, 15.74], [-7.27, 1.03, 17.19], [-10.17, 1.03, 17.19], [-8.72, 4.11, 17.19], [0.0, 6.17, 17.19], [-10.17, 7.2, 17.19], [-10.18, 3.08, 17.19], [-7.27, 7.2, 17.19], [-7.26, 3.08, 17.19], [-5.81, 1.03, 18.64], [-8.72, 1.03, 18.64], [-8.72, 7.19, 18.64], [0.0, 3.08, 18.64], [0.0, 5.14, 18.65], [-8.72, 5.14, 18.65], [-10.17, 5.14, 20.1], [-7.27, 5.14, 20.1], [0.0, 0.0, 20.1], [-8.72, 2.06, 20.1], [-7.26, 3.08, 20.1], [-7.27, 7.19, 20.1], [-10.18, 3.08, 20.1], [-10.17, 7.19, 20.1], [-8.72, 5.14, 21.55], [0.0, 5.14, 21.55], [0.0, 3.08, 21.55], [-8.72, 7.19, 21.55], [-8.72, 1.03, 21.55], [0.0, 1.03, 21.55], [-7.27, 1.04, 23.03], [-10.17, 1.04, 22.98], [-8.71, 4.11, 22.99], [-11.62, 6.15, 23.02], [-10.18, 7.19, 22.98], [-10.16, 3.1, 22.98], [-7.25, 7.19, 23.01], [-7.25, 3.1, 23.02], [-11.62, 1.05, 24.32], [-8.72, 1.04, 24.46], [-8.76, 7.21, 24.43], [-11.57, 3.08, 24.49], [-11.61, 5.14, 24.51], [-8.74, 5.17, 24.42], [-10.09, 5.13, 25.97], [-7.34, 5.14, 25.82], [-0.01, 0.12, 25.88], [-8.72, 2.17, 25.88], [-7.3, 3.19, 25.89], [-7.31, 7.18, 25.87], [-10.16, 3.16, 25.88], [-10.22, 7.19, 25.89], [-8.58, 5.55, 27.45], [-8.88, 7.55, 27.27], [-8.71, 1.23, 27.35], [-11.59, 3.7, 46.4], [-6.93, 1.72, 45.63], [-1.0, 1.47, 45.58], [-0.03, 7.74, 46.8], [-8.9, 1.62, 44.11], [-10.72, 7.97, 44.42], [-10.31, 3.81, 44.16], [-3.09, 1.87, 44.09], [-0.15, 7.88, 42.03], [-1.68, 1.7, 41.97], [-7.47, 1.66, 41.95], [-0.11, 3.7, 41.94], [-3.05, 1.65, 39.82], [-10.39, 3.74, 39.79], [-10.37, 7.86, 39.78], [-8.85, 1.73, 39.75], [-0.13, 3.79, 37.64], [-7.48, 1.68, 37.6], [-1.66, 1.69, 37.6], [-0.14, 7.81, 37.57], [-8.87, 1.65, 35.45], [-10.39, 7.85, 35.42], [-10.37, 3.75, 35.42], [-3.04, 1.73, 35.38], [-0.21, 7.93, 33.38], [-1.81, 1.7, 33.12], [-7.47, 1.69, 33.23], [-0.18, 3.67, 33.22], [-2.87, 1.7, 30.85], [-10.4, 3.71, 31.09], [-10.41, 7.8, 31.2], [-8.88, 1.69, 31.04], [-11.51, 3.79, 28.85], [-1.72, 5.5, 28.94], [-0.86, 1.87, 27.42], [-0.1, 7.62, 29.05], [-5.78, 7.81, 46.4], [-1.11, 5.83, 45.63], [-6.81, 5.58, 45.58], [-5.84, 3.62, 46.8], [-3.09, 5.73, 44.11], [-4.91, 3.86, 44.42], [-4.49, 7.92, 44.16], [-8.9, 5.98, 44.09], [-5.97, 3.77, 42.03], [-7.49, 5.81, 41.97], [-1.66, 5.77, 41.95], [-5.92, 7.81, 41.94], [-8.87, 5.76, 39.82], [-4.58, 7.85, 39.79], [-4.56, 3.75, 39.78], [-3.04, 5.84, 39.75], [-5.95, 7.9, 37.64], [-1.67, 5.8, 37.6], [-7.47, 5.8, 37.6], [-5.96, 3.7, 37.57], [-3.05, 5.76, 35.45], [-4.58, 3.74, 35.42], [-4.56, 7.86, 35.42], [-8.85, 5.84, 35.38], [-5.92, 3.76, 33.27], [-7.39, 5.8, 33.3], [-1.68, 5.81, 33.21], [-5.91, 7.83, 33.14], [-8.83, 5.72, 31.21], [-4.5, 8.02, 30.96], [-4.53, 3.63, 31.02], [-3.14, 5.86, 31.04], [-6.01, 7.86, 28.77], [-7.52, 1.69, 28.89], [-7.61, 5.51, 28.89], [-5.87, 3.64, 28.77]], "largest_force_eV_per_A": 0.064}, "notes_on_the_results": {"warnings": ["Mg₂GeO₄'s bare levels, and so the dipole, are those of its partly filled plane, and may be far from a real surface's. So may the line-up, where the crystals hardly bond.", "The joined cell has next to no gap in r²SCAN, so the offsets depend on how the states there are filled.", "The joined cell has rearranged, moving an atom of Al in CuAlTe₂ by 1.7 Å, and another search could end elsewhere.", "Alone, the slab of Mg₂GeO₄ has rearranged, moving an atom of O by 1.5 Å. Its bare levels are that slab's, and the work is measured against it."]}, "run_times": ["structure search with the learned potential PET-MAD and D3 (268 atoms): 932 s on 16 vCPUs (AMD EPYC).", "r²SCAN+rVV10 potentials and edges of a bulk crystal in our DFT code, 2 runs (8 to 14 atoms): 4 to 8 s each on 16 vCPUs (AMD EPYC).", "HSE06 band edges of a bulk crystal in our DFT code, 2 runs (8 to 14 atoms): 12 to 17 s each on 16 vCPUs (AMD EPYC).", "r²SCAN+rVV10 relaxation of a slab in our DFT code, 5 runs (72 to 268 atoms): 142 to 1,277 s each on 16 vCPUs (AMD EPYC, Intel Xeon).", "r²SCAN+rVV10 single point of a slab in our DFT code, 5 runs (72 to 268 atoms): 36 to 700 s each on 16 vCPUs (AMD EPYC)."]}